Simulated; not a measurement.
{"material": "Fm-3m TmN(100) on P6₃mc GaN(11-20)", "family": "junctions of semiconductors and insulators", "design": {"substrate": "GaN", "film": "TmN", "fit": 1}, "method": "One abrupt interface between two stoichiometric slabs in vacuum, at 0 K, with the film strained to the substrate. Indices are on the axes of each space group's standard setting. Each crystal was relaxed beforehand in r²SCAN+rVV10 in VASP. The learned potential PET-MAD ranked its faces and endings, and with D3 chose the arrangement, and but for magnetic metals and some other magnets set the film's thinning and inner displacements and each slab's far face, which DFT holds as they are. r²SCAN+rVV10 in our DFT code (PAW, 480 eV, dipole correction) relaxed up to 6 Å on each side of the interface, and the same atoms of each slab alone, for up to three pairs of endings. The values are those of the pair with the highest work of separation less the cost of its two cuts, which is the potential's less what the bare slabs gain in DFT. Band edges are those of the unstrained bulk crystals in HSE06, plus any spin–orbit shift from r²SCAN in VASP, lined up by the atoms' potentials in each slab's middle, and followed to the interface along any field there.", "check_against_measurements": {"summary": "The valence offsets were compared with published measurements on 103 pairs, whatever face was measured, and the conduction offsets on 40, many of them derived from measured gaps. They were 0.91 and 0.93 eV off (root mean square). Half of the valence offsets were within 0.38 eV, but 19 missed by over 1 eV, and the worst by 3.9 eV. Sorted afterwards, those with a face that is said to be made neutral by a partly filled plane, or with a warning of a field, did no better than predicting no change, and those with a gap of over 6 eV were about 1.2 eV off. The work and the dipole are unchecked. About a fifth of the library was added after this comparison: most of its magnets, ordered alloys and semimetals, every crystal of over 24 atoms, and those with Pr, Nd or a noble gas.", "properties": {"valence offset": {"bar": "missed, with a mean error in a change of 0.92 eV, against a bar of 0.35 and 1.76 for predicting no change", "least_change_taken_as_resolved": "0.95 eV"}, "conduction offset": {"bar": "missed, with a mean error in a change of 0.70 eV, against a bar of 0.35 and 1.42 for predicting no change", "least_change_taken_as_resolved": "0.95 eV"}}}, "known_limit": "Where our DFT code holds a lanthanide's 4f shell in the core, it uses pslibrary's PAW files with an added f projector. That projector was set by agreement with VASP, so a repeat in VASP isn't wholly independent.", "warnings": ["The 4f electrons of Tm are held in the core, as for a trivalent atom, by pslibrary's PAW files with an added f projector that was set by agreement with VASP.", "Nothing tests how far the two crystals would react in time, or whether this interface could be grown. Other faces, endings or oxygen contents can give very different values."], "substrate": {"formula": "GaN", "space_group": "P6_3mc", "lattice_lengths_A": [3.182, 3.182, 5.183], "face": "(11-20)", "cells_in_the_ending": 1, "outer_planes_before_relaxing": "Ga₂N₂, Ga₂N₂ at 1.6 Å", "on_the_relaxed_bare_face": "each element's outermost atom lies at a depth of 0.0 Å for N and 0.2 Å for Ga", "hse06_gap_eV": 3.2, "r2scan_rvv10_gap_without_spin_orbit_coupling_eV": 2.32, "spin_orbit_coupling_included": true, "bare_ionisation_energy_eV": 6.63, "bare_electron_affinity_eV": 3.43}, "film": {"formula": "TmN", "space_group": "Fm-3m", "lattice_lengths_A": [4.776, 4.776, 4.776], "face": "(100)", "cells_in_the_ending": 1, "outer_planes_before_relaxing": "TmN, TmN at 2.4 Å", "on_the_relaxed_bare_face": "each element's outermost atom lies at a depth of 0.0 Å for Tm and 0.0 Å for N", "note": "The lattice lengths are the unstrained crystal's, and the bare levels the strained film's.", "hse06_gap_eV": 0.94, "r2scan_rvv10_gap_without_spin_orbit_coupling_eV": 0.48, "spin_orbit_coupling_included": true, "bare_ionisation_energy_eV": 4.01, "bare_electron_affinity_eV": 3.07}, "fit": "5 cells of TmN(100) on 2 of GaN(11-20), with [031] along [1-101], in 57.1 Å² and 196 atoms; the film is strained by +3.2% and −2.9% in the plane and +0.2% along its normal", "values": {"valence_offset_eV": 1.3, "conduction_offset_eV": -0.97, "work_of_separation_J_per_m2": 1.2, "shortest_distance_across_A": 2.05, "interface_dipole_eV": -1.32, "alignment": "straddling (type I), with the lower conduction edge in TmN and the higher valence edge in TmN"}, "standard_errors": {}, "definitions": {"valence_offset_eV": "The film's valence edge less the substrate's.", "conduction_offset_eV": "The film's conduction edge less the substrate's.", "work_of_separation_J_per_m2": "The energy to part the interface into two relaxed slabs, with the film still strained.", "shortest_distance_across_A": "The shortest distance between an atom of the substrate and one of the film.", "interface_dipole_eV": "How far joining raises the film's levels against the substrate's, from where a common vacuum level puts them."}, "search": ["the learned potential PET-MAD, with D3's dispersion, relaxed 32 placings, and has a work of separation of 1.25 J/m² for this one", "GaN ends, before relaxing and in one cell of its face, in Ga₂N₂, Ga₂N₂ at 1.6 Å", "TmN ends, before relaxing and in one cell of its face, in TmN, TmN at 2.4 Å", "the potential has no spin, and was given Y in place of Tm"], "other_endings": [], "bonding": "shortest distance across 2.05 Å (N–Ga, the film's atom first); contacts within 1.17 times their covalent radii and 0.7 Å of both atoms' shortest: N–Ga 3.5 per nm² at 2.05–2.10 Å, Tm–N 8.8 per nm² at 2.40–3.01 Å, Tm–Ga 3.5 per nm² at 2.90–2.96 Å", "structure": {"cell_A": [[5.183, 5.512, 0.0], [-5.183, 5.512, 0.0], [0.0, 0.0, 56.0]], "symbols": "Ga Ga N N Ga Ga N N Ga Ga N N Ga Ga N N Ga Ga N N Ga Ga N N Ga Ga N N Ga Ga N N Ga Ga N N Ga Ga N N Ga Ga N N Ga Ga N N Ga Ga N N Ga Ga N N Ga Ga N N Ga Ga N N Ga Ga N N Ga Ga N N Ga Ga N N Ga Ga N N Ga Ga N N Ga Ga N N Ga Ga N N Ga Ga N N Tm N Tm N Tm N Tm N Tm N Tm N Tm N Tm N Tm N Tm N Tm N Tm N Tm N Tm N Tm N Tm N Tm N Tm N Tm N Tm N Tm N Tm N Tm N Tm N Tm N Tm N Tm N Tm N Tm N Tm N Tm N Tm N Tm N Tm N Tm N Tm N Tm N Tm N Tm N Tm N Tm N Tm N Tm N Tm N Tm N Tm N Tm N Tm N Tm N Tm N", "substrate_atoms": 96, "positions_from_the_learned_potential_A": [[-0.13, 6.24, 7.39], [2.46, 4.78, 7.39], [-1.93, 6.45, 7.16], [0.66, 4.57, 7.16], [-0.0, 9.17, 8.71], [-2.59, 7.37, 8.71], [3.23, 3.68, 8.75], [0.64, 1.84, 8.75], [-0.01, 6.42, 10.37], [2.59, 4.6, 10.37], [-1.96, 6.44, 10.34], [0.63, 4.58, 10.34], [-0.0, 9.19, 11.93], [-2.59, 7.35, 11.93], [3.23, 3.67, 11.93], [0.64, 1.84, 11.93], [-0.0, 6.43, 13.52], [2.59, 4.59, 13.52], [-1.95, 6.43, 13.52], [0.64, 4.59, 13.52], [-0.0, 9.19, 15.12], [-2.59, 7.35, 15.12], [3.23, 3.67, 15.12], [0.64, 1.84, 15.12], [-0.0, 6.43, 16.71], [2.59, 4.59, 16.71], [-1.95, 6.43, 16.71], [0.64, 4.59, 16.71], [-0.0, 9.19, 18.3], [-2.59, 7.35, 18.3], [3.23, 3.67, 18.3], [0.64, 1.84, 18.3], [0.01, 6.44, 19.87], [2.6, 4.61, 19.88], [-1.94, 6.42, 19.87], [0.65, 4.6, 19.86], [-0.01, 9.19, 21.52], [-2.6, 7.36, 21.39], [3.22, 3.69, 21.48], [0.63, 1.81, 21.49], [0.02, 6.45, 23.04], [2.64, 4.63, 23.09], [-1.96, 6.42, 23.01], [0.68, 4.65, 22.92], [-0.07, 8.84, 24.78], [-2.8, 7.58, 24.22], [3.26, 3.64, 24.64], [0.57, 2.0, 24.59], [-0.13, 0.73, 7.39], [-2.72, 4.78, 7.39], [3.25, 6.45, 7.16], [0.66, 10.09, 7.16], [-0.0, 3.65, 8.71], [2.59, 7.37, 8.71], [-1.95, 3.68, 8.75], [0.64, 7.35, 8.75], [-0.01, 0.91, 10.37], [-2.6, 4.6, 10.37], [3.22, 6.44, 10.34], [0.63, 10.09, 10.34], [-0.0, 3.67, 11.93], [2.59, 7.35, 11.93], [-1.95, 3.67, 11.93], [0.64, 7.35, 11.93], [-0.0, 0.92, 13.52], [-2.59, 4.59, 13.52], [3.23, 6.43, 13.52], [0.64, 10.11, 13.52], [-0.0, 3.67, 15.12], [2.59, 7.35, 15.12], [-1.95, 3.67, 15.12], [0.64, 7.35, 15.12], [-0.0, 0.92, 16.71], [-2.59, 4.59, 16.71], [3.23, 6.43, 16.71], [0.64, 10.11, 16.71], [-0.0, 3.67, 18.3], [2.59, 7.35, 18.3], [-1.95, 3.67, 18.3], [0.64, 7.35, 18.3], [-0.01, 0.91, 19.88], [-2.6, 4.59, 19.88], [3.23, 6.44, 19.91], [0.63, 10.1, 19.92], [-0.0, 3.65, 21.37], [2.59, 7.36, 21.51], [-1.96, 3.69, 21.49], [0.64, 7.37, 21.46], [-0.03, 0.87, 23.11], [-2.67, 4.61, 23.07], [3.23, 6.46, 23.16], [0.59, 10.05, 23.22], [-0.21, 3.64, 24.18], [2.64, 7.43, 24.77], [-1.99, 3.77, 24.66], [0.73, 7.14, 24.65], [3.02, 7.47, 48.84], [-3.2, 4.16, 48.78], [-3.2, 4.16, 46.42], [3.02, 7.47, 46.44], [3.02, 7.47, 43.93], [-3.2, 4.16, 43.93], [-3.2, 4.16, 41.54], [3.02, 7.47, 41.54], [3.02, 7.47, 39.15], [-3.2, 4.16, 39.15], [-3.2, 4.16, 36.75], [3.02, 7.47, 36.75], [3.02, 7.47, 34.36], [-3.2, 4.16, 34.36], [-3.2, 4.16, 31.97], [3.02, 7.47, 31.97], [3.0, 7.46, 29.46], [-3.18, 4.13, 29.48], [-3.1, 4.29, 26.9], [3.01, 7.35, 26.82], [-4.24, 6.37, 48.84], [-0.09, 3.06, 48.78], [-0.09, 3.06, 46.42], [-4.24, 6.37, 46.44], [-4.24, 6.37, 43.93], [-0.09, 3.06, 43.93], [-0.09, 3.06, 41.54], [-4.24, 6.37, 41.54], [-4.24, 6.37, 39.15], [-0.09, 3.06, 39.15], [-0.09, 3.06, 36.75], [-4.24, 6.37, 36.75], [-4.24, 6.37, 34.36], [-0.09, 3.06, 34.36], [-0.09, 3.06, 31.97], [-4.24, 6.37, 31.97], [-4.25, 6.34, 29.5], [-0.12, 3.02, 29.47], [-0.05, 2.95, 27.05], [-4.2, 6.33, 27.25], [1.98, 4.16, 48.84], [0.94, 6.37, 48.78], [0.94, 6.37, 46.42], [1.98, 4.16, 46.44], [1.98, 4.16, 43.93], [0.94, 6.37, 43.93], [0.94, 6.37, 41.54], [1.98, 4.16, 41.54], [1.98, 4.16, 39.15], [0.94, 6.37, 39.15], [0.94, 6.37, 36.75], [1.98, 4.16, 36.75], [1.98, 4.16, 34.36], [0.94, 6.37, 34.36], [0.94, 6.37, 31.97], [1.98, 4.16, 31.97], [1.97, 4.18, 29.5], [0.94, 6.41, 29.51], [0.86, 6.29, 26.89], [1.88, 4.18, 27.24], [-0.09, 8.57, 48.84], [4.05, 5.26, 48.78], [4.05, 5.26, 46.42], [-0.09, 8.57, 46.44], [-0.09, 8.57, 43.93], [4.05, 5.26, 43.93], [4.05, 5.26, 41.54], [-0.09, 8.57, 41.54], [-0.09, 8.57, 39.15], [4.05, 5.26, 39.15], [4.05, 5.26, 36.75], [-0.09, 8.57, 36.75], [-0.09, 8.57, 34.36], [4.05, 5.26, 34.36], [4.05, 5.26, 31.97], [-0.09, 8.57, 31.97], [-0.06, 8.59, 29.45], [4.04, 5.27, 29.45], [4.01, 5.23, 26.97], [-0.04, 8.72, 26.95], [-1.13, 5.26, 48.84], [-2.17, 7.47, 48.78], [-2.16, 7.47, 46.42], [-1.13, 5.27, 46.44], [-1.13, 5.26, 43.93], [-2.16, 7.47, 43.93], [-2.16, 7.47, 41.54], [-1.13, 5.26, 41.54], [-1.13, 5.26, 39.15], [-2.16, 7.47, 39.15], [-2.16, 7.47, 36.75], [-1.13, 5.26, 36.75], [-1.13, 5.26, 34.36], [-2.16, 7.47, 34.36], [-2.16, 7.47, 31.97], [-1.13, 5.26, 31.97], [-1.12, 5.25, 29.49], [-2.15, 7.51, 29.49], [-2.18, 7.5, 27.17], [-1.15, 5.37, 27.24]], "relaxed_positions_A": [[-0.13, 6.24, 7.39], [2.46, 4.78, 7.39], [-1.93, 6.45, 7.16], [0.66, 4.57, 7.16], [-0.0, 9.17, 8.71], [-2.59, 7.37, 8.71], [3.23, 3.68, 8.75], [0.64, 1.84, 8.75], [-0.01, 6.42, 10.37], [2.59, 4.6, 10.37], [-1.96, 6.44, 10.34], [0.63, 4.58, 10.34], [-0.0, 9.19, 11.93], [-2.59, 7.35, 11.93], [3.23, 3.67, 11.93], [0.64, 1.84, 11.93], [-0.0, 6.43, 13.52], [2.59, 4.59, 13.52], [-1.95, 6.43, 13.52], [0.64, 4.59, 13.52], [-0.0, 9.19, 15.12], [-2.59, 7.35, 15.12], [3.23, 3.67, 15.12], [0.64, 1.84, 15.12], [-0.0, 6.43, 16.71], [2.59, 4.59, 16.71], [-1.95, 6.43, 16.71], [0.64, 4.59, 16.71], [-0.0, 9.19, 18.3], [-2.59, 7.35, 18.3], [3.23, 3.67, 18.3], [0.64, 1.84, 18.3], [0.01, 6.44, 19.89], [2.6, 4.61, 19.89], [-1.94, 6.42, 19.87], [0.65, 4.6, 19.86], [-0.01, 9.2, 21.53], [-2.6, 7.36, 21.41], [3.22, 3.69, 21.47], [0.63, 1.81, 21.47], [0.03, 6.45, 23.06], [2.64, 4.62, 23.11], [-1.96, 6.43, 23.02], [0.68, 4.65, 22.92], [-0.04, 8.82, 24.83], [-2.81, 7.58, 24.25], [3.29, 3.62, 24.63], [0.55, 2.03, 24.56], [-0.13, 0.73, 7.39], [-2.72, 4.78, 7.39], [3.25, 6.45, 7.16], [0.66, 10.09, 7.16], [-0.0, 3.65, 8.71], [2.59, 7.37, 8.71], [-1.95, 3.68, 8.75], [0.64, 7.35, 8.75], [-0.01, 0.91, 10.37], [-2.6, 4.6, 10.37], [3.22, 6.44, 10.34], [0.63, 10.09, 10.34], [-0.0, 3.67, 11.93], [2.59, 7.35, 11.93], [-1.95, 3.67, 11.93], [0.64, 7.35, 11.93], [-0.0, 0.92, 13.52], [-2.59, 4.59, 13.52], [3.23, 6.43, 13.52], [0.64, 10.11, 13.52], [-0.0, 3.67, 15.12], [2.59, 7.35, 15.12], [-1.95, 3.67, 15.12], [0.64, 7.35, 15.12], [-0.0, 0.92, 16.71], [-2.59, 4.59, 16.71], [3.23, 6.43, 16.71], [0.64, 10.11, 16.71], [-0.0, 3.67, 18.3], [2.59, 7.35, 18.3], [-1.95, 3.67, 18.3], [0.64, 7.35, 18.3], [-0.01, 0.91, 19.89], [-2.6, 4.58, 19.89], [3.22, 6.44, 19.91], [0.63, 10.1, 19.91], [-0.0, 3.65, 21.39], [2.59, 7.36, 21.52], [-1.96, 3.68, 21.49], [0.64, 7.37, 21.46], [-0.03, 0.88, 23.12], [-2.67, 4.61, 23.09], [3.24, 6.45, 23.15], [0.6, 10.06, 23.21], [-0.22, 3.7, 24.23], [2.66, 7.42, 24.8], [-2.02, 3.76, 24.66], [0.75, 7.12, 24.66], [3.05, 7.45, 48.59], [-3.17, 4.14, 48.54], [-3.16, 4.14, 46.17], [3.05, 7.45, 46.19], [3.06, 7.45, 43.69], [-3.16, 4.14, 43.69], [-3.16, 4.14, 41.29], [3.06, 7.45, 41.29], [3.06, 7.45, 38.9], [-3.16, 4.14, 38.9], [-3.16, 4.14, 36.51], [3.06, 7.45, 36.51], [3.06, 7.45, 34.12], [-3.16, 4.14, 34.12], [-3.16, 4.14, 31.72], [3.06, 7.45, 31.72], [3.03, 7.44, 29.32], [-3.13, 4.11, 29.33], [-3.06, 4.3, 26.9], [3.06, 7.3, 26.8], [-4.2, 6.35, 48.59], [-0.06, 3.04, 48.54], [-0.05, 3.04, 46.17], [-4.2, 6.35, 46.19], [-4.2, 6.35, 43.69], [-0.05, 3.04, 43.69], [-0.05, 3.04, 41.29], [-4.2, 6.35, 41.29], [-4.2, 6.35, 38.9], [-0.05, 3.04, 38.9], [-0.05, 3.04, 36.51], [-4.2, 6.35, 36.51], [-4.2, 6.35, 34.12], [-0.05, 3.04, 34.12], [-0.05, 3.04, 31.72], [-4.2, 6.35, 31.72], [-4.22, 6.32, 29.38], [-0.08, 2.99, 29.33], [0.01, 2.87, 26.99], [-4.13, 6.32, 27.15], [2.02, 4.14, 48.59], [0.98, 6.35, 48.54], [0.98, 6.35, 46.17], [2.02, 4.14, 46.19], [2.02, 4.14, 43.69], [0.98, 6.35, 43.69], [0.98, 6.35, 41.29], [2.02, 4.14, 41.29], [2.02, 4.14, 38.9], [0.98, 6.35, 38.9], [0.98, 6.35, 36.51], [2.02, 4.14, 36.51], [2.02, 4.14, 34.12], [0.98, 6.35, 34.12], [0.98, 6.35, 31.72], [2.02, 4.14, 31.72], [2.01, 4.15, 29.36], [0.98, 6.39, 29.35], [0.9, 6.25, 26.89], [1.87, 4.17, 27.14], [-0.06, 8.55, 48.59], [4.09, 5.24, 48.54], [4.09, 5.24, 46.17], [-0.06, 8.55, 46.19], [-0.05, 8.55, 43.69], [4.09, 5.24, 43.69], [4.09, 5.24, 41.29], [-0.05, 8.55, 41.29], [-0.05, 8.55, 38.9], [4.09, 5.24, 38.9], [4.09, 5.24, 36.51], [-0.05, 8.55, 36.51], [-0.05, 8.55, 34.12], [4.09, 5.24, 34.12], [4.09, 5.24, 31.72], [-0.05, 8.55, 31.72], [-0.01, 8.56, 29.32], [4.08, 5.24, 29.3], [4.03, 5.2, 26.97], [-0.0, 8.74, 26.92], [-1.09, 5.24, 48.59], [-2.13, 7.45, 48.54], [-2.13, 7.45, 46.17], [-1.09, 5.25, 46.19], [-1.09, 5.24, 43.69], [-2.13, 7.45, 43.69], [-2.13, 7.45, 41.29], [-1.09, 5.24, 41.29], [-1.09, 5.24, 38.9], [-2.13, 7.45, 38.9], [-2.13, 7.45, 36.51], [-1.09, 5.24, 36.51], [-1.09, 5.24, 34.12], [-2.13, 7.45, 34.12], [-2.13, 7.45, 31.72], [-1.09, 5.24, 31.72], [-1.07, 5.22, 29.36], [-2.11, 7.49, 29.35], [-2.12, 7.47, 27.12], [-1.14, 5.41, 27.14]], "largest_force_eV_per_A": 0.063}, "run_times": ["structure search with the learned potential PET-MAD and D3 (196 atoms): 302 s on 16 vCPUs (AMD EPYC).", "r²SCAN+rVV10 potentials and edges of a bulk crystal in our DFT code, 2 runs (2 to 4 atoms): 4 to 6 s each on 16 vCPUs (AMD EPYC, Intel Xeon).", "HSE06 band edges of a bulk crystal in our DFT code (4 atoms): 9 s on 16 vCPUs (Intel Xeon).", "HSE06 band edges of a bulk crystal in our DFT code (2 atoms): 7 s on 16 vCPUs (AMD EPYC).", "r²SCAN+rVV10 relaxation of a slab in our DFT code, 3 runs (96 to 196 atoms): 61 to 1,428 s each on 16 vCPUs (Intel Xeon).", "r²SCAN+rVV10 single point of a slab in our DFT code, 3 runs (96 to 196 atoms): 151 to 587 s each on 16 vCPUs (Intel Xeon)."]}